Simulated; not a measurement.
{"series": "Ordered monolayers: R = octadecyl; bare Ni(111); 3.21 molecules per nm²", "what_changes": "the head", "about": "These values are gathered from the members' own records, and the series may have further members that aren't given here. A pair of members is compared in the methods that have both. The methods disagree on it if two put it in opposite orders, each by more than any stated margin, and it's otherwise too close to tell if one is within that margin. Signs are counted likewise. A percentage is null where the mean size is within the margin. Agreement between methods doesn't show that they're right.", "quantities": [{"quantity": "the energy of the equation, per molecule, in eV", "methods_and_checks": ["Plane-wave PAW DFT in VASP 6.6.1, at 0 K with no vibrations. rev-vdW-DF2 relaxed the structures, and r²SCAN+rVV10, optB88-vdW and BEEF-vdW are single points on those. These calculations missed our marks against measured monolayers, as their changes of work function are off by 69 to 87%, mostly too negative, and their energies are unchecked. A second, harder search of 55 random layers found a packing over 0.1 eV lower for 3 of them, by up to 0.3 eV (16%). It moved their changes of work function, which depend strongly on the packing, by about 0.14 eV (12%) on average, and by up to 1.6 eV."], "members": [{"member": "R–PO(OH)₂ → RPO₃* + H₂", "rev-vdW-DF2": -2.18, "r²SCAN+rVV10": -2.72, "optB88-vdW": -2.91, "BEEF-vdW": -1.44}, {"member": "R–PO(OH)₂ → RPO₃H* + ½ H₂", "rev-vdW-DF2": -2.9, "r²SCAN+rVV10": -3.32, "optB88-vdW": -3.65, "BEEF-vdW": -2.12}], "agreement": {"margin": 0.1, "all methods": {"on_each_member's_sign": {"agree": 2, "disagree": 0}, "on_each_pair's_order": {"agree": 1, "disagree": 0}}, "r²SCAN+rVV10 against rev-vdW-DF2": {"on_each_member's_sign": {"agree": 2, "disagree": 0}, "on_each_pair's_order": {"agree": 1, "disagree": 0}, "mean_difference": -0.48, "mean_absolute_difference_as_percent_of_the_mean_size": 18.9, "mean_absolute_difference_in_changes_between_members_as_percent_of_their_mean_size": 16.7}, "optB88-vdW against rev-vdW-DF2": {"on_each_member's_sign": {"agree": 2, "disagree": 0}, "on_each_pair's_order": {"agree": 1, "disagree": 0}, "mean_difference": -0.74, "mean_absolute_difference_as_percent_of_the_mean_size": 29.1, "mean_absolute_difference_in_changes_between_members_as_percent_of_their_mean_size": 2.8}, "BEEF-vdW against rev-vdW-DF2": {"on_each_member's_sign": {"agree": 2, "disagree": 0}, "on_each_pair's_order": {"agree": 1, "disagree": 0}, "mean_difference": 0.76, "mean_absolute_difference_as_percent_of_the_mean_size": 29.9, "mean_absolute_difference_in_changes_between_members_as_percent_of_their_mean_size": 5.6}}}, {"quantity": "the change of work function, in eV", "methods_and_checks": ["Plane-wave PAW DFT in VASP 6.6.1, at 0 K with no vibrations. rev-vdW-DF2 relaxed the structures, and r²SCAN+rVV10, optB88-vdW and BEEF-vdW are single points on those. These calculations missed our marks against measured monolayers, as their changes of work function are off by 69 to 87%, mostly too negative, and their energies are unchecked. A second, harder search of 55 random layers found a packing over 0.1 eV lower for 3 of them, by up to 0.3 eV (16%). It moved their changes of work function, which depend strongly on the packing, by about 0.14 eV (12%) on average, and by up to 1.6 eV."], "members": [{"member": "R–PO(OH)₂ → RPO₃* + H₂", "rev-vdW-DF2": -0.93, "r²SCAN+rVV10": -0.75, "optB88-vdW": -0.88, "BEEF-vdW": -0.72}, {"member": "R–PO(OH)₂ → RPO₃H* + ½ H₂", "rev-vdW-DF2": -0.96, "r²SCAN+rVV10": -0.9, "optB88-vdW": -0.93, "BEEF-vdW": -0.81}], "agreement": {"margin": 0.3, "all methods": {"on_each_member's_sign": {"agree": 2, "disagree": 0}, "on_each_pair's_order": {"agree": 0, "disagree": 0, "too_close_to_tell": 1}}, "r²SCAN+rVV10 against rev-vdW-DF2": {"on_each_member's_sign": {"agree": 2, "disagree": 0}, "on_each_pair's_order": {"agree": 0, "disagree": 0, "too_close_to_tell": 1}, "mean_difference": 0.12, "mean_absolute_difference_as_percent_of_the_mean_size": 12.7, "mean_absolute_difference_in_changes_between_members_as_percent_of_their_mean_size": null}, "optB88-vdW against rev-vdW-DF2": {"on_each_member's_sign": {"agree": 2, "disagree": 0}, "on_each_pair's_order": {"agree": 0, "disagree": 0, "too_close_to_tell": 1}, "mean_difference": 0.04, "mean_absolute_difference_as_percent_of_the_mean_size": 4.2, "mean_absolute_difference_in_changes_between_members_as_percent_of_their_mean_size": null}, "BEEF-vdW against rev-vdW-DF2": {"on_each_member's_sign": {"agree": 2, "disagree": 0}, "on_each_pair's_order": {"agree": 0, "disagree": 0, "too_close_to_tell": 1}, "mean_difference": 0.18, "mean_absolute_difference_as_percent_of_the_mean_size": 19.0, "mean_absolute_difference_in_changes_between_members_as_percent_of_their_mean_size": null}}}]}